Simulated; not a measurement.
{"series": "Triangular islands of Ti on Ti(0001)", "what_changes": "the island's size", "about": "These values are gathered from the members' own records, and the series may have further members that aren't given here. A pair of members is compared in the methods that have both. The methods disagree on it if two put it in opposite orders, each by more than any stated margin, and it's otherwise too close to tell if one is within that margin. Signs are counted likewise. A percentage is null where the mean size is within the margin. Agreement between methods doesn't show that they're right.", "quantities": [{"quantity": "the energy with A steps less that with B steps, in meV for each atomic length of outline", "methods_and_checks": ["Single points in VASP on PBEsol's structures, each stretched to the method's own bulk lattice, at 0 K and with no reconstruction. They haven't been checked against measurements."], "members": [{"member": "6 atoms", "note": "In r²SCAN+rVV10, spin lowered most clean stepped slabs of this surface. It wasn't tried here, so that method's values may not be of its lowest state.", "r²SCAN+rVV10": 24.7, "PBEsol": 15.2, "RPBE": 15.0}, {"member": "10 atoms", "note": "In r²SCAN+rVV10, spin lowered most clean stepped slabs of this surface. It wasn't tried here, so that method's values may not be of its lowest state.", "r²SCAN+rVV10": 23.3, "PBEsol": 14.3, "RPBE": 14.1}, {"member": "15 atoms", "note": "In r²SCAN+rVV10, spin lowered most clean stepped slabs of this surface. It wasn't tried here, so that method's values may not be of its lowest state.", "r²SCAN+rVV10": 4.6, "PBEsol": 0.8, "RPBE": 0.6}], "agreement": {"margin": 3.0, "all methods": {"on_each_member's_sign": {"agree": 2, "disagree": 0, "too_close_to_tell": 1}, "on_each_pair's_order": {"agree": 2, "disagree": 0, "too_close_to_tell": 1}}, "PBEsol against r²SCAN+rVV10": {"on_each_member's_sign": {"agree": 2, "disagree": 0, "too_close_to_tell": 1}, "on_each_pair's_order": {"agree": 2, "disagree": 0, "too_close_to_tell": 1}, "mean_difference": -7.43, "mean_absolute_difference_as_percent_of_the_mean_size": 42.4, "mean_absolute_difference_in_changes_between_members_as_percent_of_their_mean_size": 28.4}, "RPBE against r²SCAN+rVV10": {"on_each_member's_sign": {"agree": 2, "disagree": 0, "too_close_to_tell": 1}, "on_each_pair's_order": {"agree": 2, "disagree": 0, "too_close_to_tell": 1}, "mean_difference": -7.63, "mean_absolute_difference_as_percent_of_the_mean_size": 43.5, "mean_absolute_difference_in_changes_between_members_as_percent_of_their_mean_size": 28.4}}}]}